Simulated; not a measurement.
{"formula": "Sc2(CO3)3", "space_group": "I2_13", "property": "lattice thermal conductivity", "of": {"temperature_K": 300}, "method": {"name": "harmonic phonons by finite displacements in r²SCAN", "program": "Our DFT code for the forces and phonopy 4.13 for the interpolation, with our own scripts for the force constants and sums", "known_error": "In our tests of r²SCAN, 11 of 136 crystals with a measured structure had an imaginary mode, and in 7 crystals whose lowest mode was at 20i to 73i cm⁻¹, VASP's lay within 9 cm⁻¹ of it."}, "notes": ["The remaining notes are on the crystal's structure and ground state.", "The gap in r²SCAN is typically 20 to 30% too narrow, by our tests."], "caution": "Some of these results are doubtful; see the notes after them.", "structure": {"cell": {"a": 8.806}, "sites": [["Sc", "8a", 0.0421, 0.0421, 0.0421], ["C", "12b", 0.3556, 0, 0.25], ["O", "12b", 0.498, 0, 0.25], ["O", "24c", 0.0173, 0.1249, 0.2824]], "relaxed_in": "r²SCAN", "starting_structure": "a guess, made by putting other elements into another crystal's structure, and relaxing or resizing it with learned potentials"}, "values": {"conductivity_W_per_m_K": null}, "ground_state": {"method": "r²SCAN", "program": "our DFT code", "energy_above_hull_meV_per_atom": 0, "magnetic_order": "none"}, "notes_on_the_results": {"notes": ["No conductivity was calculated, since the Boltzmann equation needs every phonon to be real.", "There are imaginary modes at 3 of the 3 wavevectors that were calculated. The lowest calculated mode is 150i cm⁻¹ at H. It has 85% of its kinetic energy on O and 10% on Sc. O moves furthest. So the crystal would distort at 0 K, unless zero-point motion prevents it. Heat can make such a structure stable, which harmonic phonons can't show."]}, "run_times": {"this_property": ["Our DFT code, r²SCAN single point (28 atoms, 32 k-points): 15 s on 4 vCPUs (AMD EPYC).", "Our DFT code, r²SCAN single point, 66 runs: from 7 s (28 atoms, 32 k-points) to 20 s (56 atoms, 16 k-points) on 16 vCPUs (AMD EPYC), summing to 16 min.", "Our DFT code, r²SCAN DFPT permittivity and Born charges with their ground state (28 atoms, 3×3×3 k-mesh, further k-points of its own for the field's response): 14 s on 16 vCPUs (AMD EPYC).", "phonopy, phonon spectrum and thermal properties from given force constants (28 atoms): 4 s on 4 vCPUs (AMD EPYC).", "phonopy, phonon density of states from given force constants (28 atoms): 2 s on 4 vCPUs (AMD EPYC).", "Together these used 4.2 vCPU-hours."]}}